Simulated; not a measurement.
{"title": "Ordered monolayers of R–PO(OH)₂ (R = 12,12,12-trifluorododecyl) on bare AlN(10-10)", "method": "Plane-wave PAW DFT in VASP 6.6.1, at 0 K with no vibrations. rev-vdW-DF2 relaxed the structures, and r²SCAN+rVV10, optB88-vdW and BEEF-vdW are single points on those. The three vdW-DFs use VASP's recommended PAW datasets at 500 eV, and r²SCAN+rVV10 harder ones at 600 eV. The single points have real-space projectors, a dipole correction and on a metal a finer mesh of k-points than the relaxations. Smearing is Gaussian, of 0.15 eV on a metal and otherwise 0.03, and energies are extrapolated to none. At each density, rigid molecules with extended chains were packed from random starts, the learned potential PET-MAD-S with D3 relaxed and varied the best of those, and DFT relaxed the lowest few. The free molecule is the lowest of up to four conformers, with its chain extended. A second search on the potential began from the lowest arrangements of the heads and their protons that it had found with ethyl tails.", "known_errors": "This kind of calculation missed our marks against measured monolayers, each of which was compared at its measured density, or else at the one with the lowest energy per molecule. For 33 layers the change of work function was off by 0.5 to 0.6 eV (69 to 87%, by the functional), mostly too negative, which is about as poor as guessing one value. Only 8 of those were measured from a clean face, and there rev-vdW-DF2 was off by 0.4 eV (56%). The tilts of 22 were off by 23° (109%), mostly too large. The thicknesses of 13 were off by 18%, and the densities of 18 by 19%, both mostly too small. The energies are unchecked. A second, harder search of 55 random layers found a packing over 0.1 eV lower for 3 of them, by up to 0.3 eV (16%). It moved their changes of work function, which depend strongly on the packing, by about 0.14 eV (12%) on average, and by up to 1.6 eV. Finer k-points moved 16 layers' energies by at most 0.02 eV (0.3% on average). The layer is a perfect crystal with at most three molecules in its cell, on a flat face. So small a cell can space the heads unevenly, which overstates a layer's crowding. A real layer has disordered chains, domains and pinholes, and may rebuild the face, as thiolates do on Cu, Ag and Au by binding adatoms. The search started from the stated form of the head, with acidic protons free to move, so another form may be lower. No barrier to forming the layer, or to its falling apart, was calculated. The energies leave out the entropy that a gas loses on binding, and any solvent, so they don't by themselves say which density forms. ", "face": {"name": "bare AlN(10-10)", "made": "The slab was cut from the bulk crystal, with 4 bilayers and a bare, relaxed back. The lowest 2 are held. It keeps the lattice constants of r²SCAN+rVV10, and was relaxed again in each layer's own cell."}, "molecule": {"formula": "C₁₂H₂₄F₃O₃P", "smiles": "OP(=O)(O)CCCCCCCCCCCC(F)(F)F", "R": "12,12,12-trifluorododecyl"}, "equation": "R–PO(OH)₂ → RPO₃H* + H*", "notation": "* marks what is on the face, and a negative energy is downhill from the clean face and the gas. The H* is on one of the face's anions. A tilt is from the face's normal, and the thickness runs from the clean face's highest atom to each molecule's highest, both other than H, and is averaged over the cell's molecules. The change of work function is that of the vacuum level over the face, against that under the slab. It leaves out band bending.", "layers": [{"molecules_per_nm²": 4.32, "area_per_molecule_Å²": 23.2, "molecules_in_the_cell": 2, "k_points": "2×4", "energy_of_the_equation_per_molecule_eV": {"rev-vdW-DF2": -6.51, "r²SCAN+rVV10": -6.97, "optB88-vdW": -7.18, "BEEF-vdW": -6.03}, "energy_per_area_in_rev-vdW-DF2_eV_per_nm²": -28.1, "change_of_work_function_eV": {"rev-vdW-DF2": 0.58, "r²SCAN+rVV10": 0.68, "optB88-vdW": 0.6, "BEEF-vdW": 0.77}, "tilt_of_each_tail_degrees": [40, 39], "thickness_Å": 16.2, "gauche_bonds_within_the_cell's_tails": 0, "each_molecule's_bonds_to_the_face_Å": ["O–Al 1.80, O–Al 1.88, O–Al 1.89", "O–Al 1.77, O–Al 1.85, O–Al 1.88"], "packings_relaxed_with_the_potential": 480, "DFT's_other_packings_above_it_eV_per_molecule": [0.0, 0.32], "doubts": ["Some of these results are doubtful; see the notes after them."], "notes_on_the_results": {"doubts": ["Protons moved as it relaxed. In each cell the molecules have given 4 to the face, where by the equation they give 2. The values are of the relaxed structure.", "The molecules have pulled 1 Al a cell out of the face, so they may go on to etch it."]}}, {"molecules_per_nm²": 3.24, "area_per_molecule_Å²": 30.9, "molecules_in_the_cell": 1, "k_points": "3×3", "energy_of_the_equation_per_molecule_eV": {"rev-vdW-DF2": -7.45, "r²SCAN+rVV10": -7.87, "optB88-vdW": -8.06, "BEEF-vdW": -7.1}, "energy_per_area_in_rev-vdW-DF2_eV_per_nm²": -24.1, "change_of_work_function_eV": {"rev-vdW-DF2": 1.5, "r²SCAN+rVV10": 1.63, "optB88-vdW": 1.53, "BEEF-vdW": 1.71}, "tilt_of_each_tail_degrees": [52], "thickness_Å": 13.3, "gauche_bonds_within_the_cell's_tails": 0, "each_molecule's_bonds_to_the_face_Å": ["O–Al 1.75, O–Al 1.76"], "packings_relaxed_with_the_potential": 239, "DFT's_other_packings_above_it_eV_per_molecule": [0.06, 0.07], "notes_on_the_results": {"doubts": ["Protons moved as it relaxed. In each cell the molecules have given 2 to the face, where by the equation they give 1. The values are of the relaxed structure."]}}, {"molecules_per_nm²": 2.59, "area_per_molecule_Å²": 38.6, "molecules_in_the_cell": 2, "k_points": "2×3", "energy_of_the_equation_per_molecule_eV": {"rev-vdW-DF2": -7.26, "r²SCAN+rVV10": -7.66, "optB88-vdW": -7.85, "BEEF-vdW": -6.96}, "energy_per_area_in_rev-vdW-DF2_eV_per_nm²": -18.8, "change_of_work_function_eV": {"rev-vdW-DF2": 1.47, "r²SCAN+rVV10": 1.59, "optB88-vdW": 1.49, "BEEF-vdW": 1.64}, "tilt_of_each_tail_degrees": [64, 58], "thickness_Å": 11.3, "gauche_bonds_within_the_cell's_tails": 0, "each_molecule's_bonds_to_the_face_Å": ["O–Al 1.75, O–Al 1.75", "O–Al 1.75, O–Al 1.76"], "packings_relaxed_with_the_potential": 480, "DFT's_other_packings_above_it_eV_per_molecule": [0.01, 0.01], "notes_on_the_results": {"doubts": ["Protons moved as it relaxed. In each cell the molecules have given 4 to the face, where by the equation they give 2. The values are of the relaxed structure."]}}], "between_the_densities": {"molecules_per_nm²_with_the_lowest_energy_per_molecule": {"rev-vdW-DF2": 3.24, "r²SCAN+rVV10": 3.24, "optB88-vdW": 3.24, "BEEF-vdW": 3.24}, "one_density_is_within_0.05_eV_of_the_lowest_in_every_method": true, "energy_of_each_added_molecule_eV": {"from 2.59 to 3.24 per nm²": {"rev-vdW-DF2": -8.2, "r²SCAN+rVV10": -8.7, "optB88-vdW": -8.9, "BEEF-vdW": -7.7}, "from 3.24 to 4.32 per nm²": {"rev-vdW-DF2": -3.7, "r²SCAN+rVV10": -4.3, "optB88-vdW": -4.5, "BEEF-vdW": -2.8}}, "note": "An added molecule's energy is a small difference between two layers, which magnifies their errors several times."}, "structure_of_one_layer": {"molecules_per_nm²": 4.32, "cell_Å": [[8.213, 4.386, 0.0], [-2.343, 4.386, 0.0], [0.0, 0.0, 48.0]], "atoms_Å": ["Al 4.04 2.31 1.20 held", "N 3.22 3.86 1.00 held", "Al 4.31 5.10 1.76 held", "N 3.42 6.78 1.84 held", "Al 5.47 2.94 3.68 held", "N 4.58 4.61 3.64 held", "Al 5.67 5.85 4.51 held", "N 4.78 7.53 4.53 held", "Al 6.83 3.67 6.35", "N 5.95 5.35 6.33", "Al -1.17 2.20 7.23", "N -2.07 3.88 7.24", "Al -2.35 4.41 9.03", "N -0.90 1.68 9.03", "Al 0.16 2.89 9.97", "N -0.69 4.56 9.91", "Al 6.78 3.77 1.20 held", "N 5.96 5.32 1.00 held", "Al -1.16 2.18 1.76 held", "N -2.06 3.85 1.84 held", "Al -0.01 0.02 3.68 held", "N -0.90 1.68 3.64 held", "Al 0.20 2.93 4.51 held", "N -0.70 4.60 4.53 held", "Al 1.37 0.74 6.35", "N 0.47 2.41 6.33", "Al 1.56 3.67 7.22", "N 0.67 5.34 7.26", "Al 0.48 5.85 9.10", "N 1.76 3.06 9.01", "Al 2.03 6.04 11.83", "N 2.03 6.11 9.99", "Al 1.31 0.85 1.20 held", "N 0.48 2.39 1.00 held", "Al 1.58 3.64 1.76 held", "N 0.68 5.31 1.84 held", "Al 2.73 1.48 3.68 held", "N 1.84 3.15 3.64 held", "Al 2.93 4.39 4.51 held", "N 2.04 6.07 4.53 held", "Al 4.10 2.20 6.35", "N 3.20 3.88 6.33", "Al 4.29 5.14 7.21", "N 3.40 6.81 7.26", "Al 3.07 7.28 9.10", "N 4.66 4.65 9.00", "Al 5.70 5.88 9.94", "N 4.79 7.53 9.90", "O 0.36 2.23 11.64", "P 1.51 2.80 12.53", "O 2.65 1.76 12.57", "O 1.87 4.16 11.95", "C 0.91 3.03 14.21", "C 1.96 3.75 15.06", "C 1.39 4.35 16.35", "C 2.36 5.32 17.03", "C 1.77 5.98 18.27", "C 2.67 7.04 18.90", "C 2.06 7.67 20.15", "C 2.93 8.75 20.79", "C 2.34 9.28 22.09", "C 3.19 10.35 22.77", "C 2.62 10.71 24.15", "C 3.40 11.78 24.86", "F 2.85 12.12 26.05", "F 4.70 11.41 25.10", "F 3.47 12.94 24.11", "H 3.76 4.69 9.50", "H 0.62 2.05 14.64", "H -0.00 3.65 14.13", "H 2.80 3.07 15.29", "H 2.39 4.58 14.47", "H 0.46 4.89 16.11", "H 1.11 3.54 17.06", "H 2.64 6.10 16.30", "H 3.30 4.79 17.30", "H 1.54 5.20 19.03", "H 0.79 6.44 18.01", "H 3.65 6.59 19.15", "H 2.88 7.83 18.15", "H 1.86 6.88 20.89", "H 1.07 8.10 19.89", "H 3.08 9.58 20.07", "H 3.94 8.34 20.99", "H 2.19 8.43 22.78", "H 1.33 9.69 21.89", "H 4.22 9.97 22.89", "H 3.25 11.25 22.14", "H 2.60 9.83 24.81", "H 1.59 11.08 24.06", "O 6.95 -0.95 12.39", "P 7.25 0.51 12.66", "O 8.30 1.03 11.63", "O 6.03 1.43 12.63", "C 7.99 0.70 14.30", "C 7.86 2.12 14.86", "C 8.40 2.27 16.28", "C 8.18 3.67 16.86", "C 8.70 3.83 18.29", "C 8.48 5.24 18.85", "C 9.02 5.42 20.27", "C 8.79 6.82 20.84", "C 9.38 6.99 22.24", "C 9.13 8.36 22.86", "C 9.76 8.47 24.24", "C 9.50 9.76 24.96", "F 10.19 9.86 26.12", "F 9.88 10.85 24.19", "F 8.18 9.95 25.25", "H 4.62 7.84 10.87", "H 9.05 0.39 14.22", "H 7.49 -0.02 14.97", "H 8.37 2.83 14.18", "H 6.79 2.40 14.84", "H 7.91 1.52 16.94", "H 9.48 2.03 16.30", "H 7.10 3.91 16.83", "H 8.68 4.41 16.20", "H 9.78 3.60 18.32", "H 8.21 3.09 18.94", "H 8.95 5.98 18.18", "H 7.40 5.47 18.84", "H 10.11 5.20 20.27", "H 8.56 4.67 20.94", "H 7.71 7.03 20.86", "H 9.24 7.57 20.16", "H 10.47 6.80 22.20", "H 8.96 6.21 22.91", "H 9.54 9.15 22.20", "H 8.04 8.55 22.93", "H 10.85 8.36 24.18", "H 9.40 7.67 24.90", "H -0.85 4.89 10.88", "H 2.23 3.82 9.54"]}, "run_times": ["rev-vdW-DF2 relaxation of a molecule in VASP, with the learned potential PET-MAD-S choosing the steps, 4 runs (43 atoms): 434 to 1,027 s each on 32 vCPUs (AMD EPYC).", "single points of a molecule in VASP, in rev-vdW-DF2, optB88-vdW, BEEF-vdW (43 atoms): 532 s on 32 vCPUs (AMD EPYC).", "single points of a molecule in VASP, in r²SCAN+rVV10 (43 atoms): 418 s on 32 vCPUs (AMD EPYC).", "search over packings with the learned potential PET-MAD-S and D3, 21 runs (74 to 166 atoms): 721 to 2,908 s each on 32 vCPUs (AMD EPYC, Intel Xeon).", "rev-vdW-DF2 relaxation in VASP, with the learned potential PET-MAD-S choosing the steps, 12 runs (75 to 166 atoms): 403 to 1,436 s each on 32 vCPUs (AMD EPYC, Intel Xeon).", "rev-vdW-DF2 relaxation in VASP, with the learned potential PET-MAD-S choosing the steps, 6 runs (32 to 48 atoms): 266 to 2,087 s each on 16 vCPUs (AMD EPYC).", "single points in VASP, in rev-vdW-DF2, optB88-vdW, BEEF-vdW, 4 runs (75 to 166 atoms): 261 to 1,145 s each on 32 vCPUs (AMD EPYC, Intel Xeon).", "single points in VASP, in r²SCAN+rVV10, 6 runs (32 to 166 atoms): 357 to 2,333 s each on 32 vCPUs (AMD EPYC, Intel Xeon).", "single points in VASP, in rev-vdW-DF2, with spin, 3 runs (75 to 166 atoms): 306 to 1,226 s each on 32 vCPUs (AMD EPYC).", "single points in VASP, in rev-vdW-DF2, optB88-vdW, BEEF-vdW, 2 runs (32 to 48 atoms): 349 to 915 s each on 16 vCPUs (AMD EPYC).", "search over packings with the learned potential PET-MAD-S and D3, 10 runs (45 to 75 atoms): 270 to 450 s each on 16 vCPUs (AMD EPYC, Intel Xeon)."]}